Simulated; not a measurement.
{"property": "segregation of a dopant, solute or vacancy to a planar fault", "host": "RuAl", "host_structure": "B2", "fault": "antiphase boundary on (1 1 2), with a shift of 1/2[1 1 -1]", "guest": "Nb on a site of Ru", "series": ["Guests on sites of Ru at the antiphase boundary on (1 1 2), with a shift of 1/2[1 1 -1] in B2 RuAl"], "definition": "A segregation energy is that of the cell with the guest at a site, less that with it at the reference, 11.6 Å from the fault's middle. A negative one means that the fault binds the guest. As the clean fault relaxed, its two sides moved 0.5 Å sideways from the ideal structure's.", "method": "r²SCAN, with plane waves and PAW, in a fixed periodic cell of 160 sites, in which the faults lie 24 Å apart and the guest 8.4 Å from its images. The learned potential PET-MAD, which knows no charge, relaxed 15 starts, with the guest or its neighbours pushed off each site. r²SCAN relaxed every atom, from each ideal site, keeping each start's symmetry. The plane waves faded out smoothly about a cutoff of 450 eV, with Gaussian smearing of 0.2 eV, and energies are taken to zero width. It was relaxed on 3×3×1 k-points, and its energy is on 9×7×2. The DFT code's search for lower electronic states ran on each final structure, on the coarser mesh, and included magnetic ones. PBEsol and RPBE repeated the main sites as single points on r²SCAN's structures, at 360 and 360 eV. The structures were scaled by 0.998 for PBEsol and 1.013 for RPBE, which brings the pure host to that functional's own volume. There is no spin–orbit coupling, and no vibration or temperature. Neighbours are listed out to 3.15 Å, or to 1.22 times the nearest one's distance if that is more.", "known_errors": "These segregation energies haven't been checked against measurements. Wider or longer cells, or denser k-meshes, moved the energies of ten substitutional solutes in nonmagnetic elemental metals by 0.005 eV (5%) on average, and at most by 0.02. Larger cells weren't tried in compounds. A search with three times the starts and no symmetry changed one of 13 cases drawn at random, none of them an interstitial, by over 0.01 eV. That was Ni in TiN, by 0.06, which can leave its site in several directions. A metal's expansion is an estimate, corrected by the finer mesh's stress and a guessed stiffness, and can differ by 0.05 Å from its relaxed structure's.", "segregation_energy_on_the_site_nearest_the_fault's_middle_eV": {"r2SCAN": -0.976, "PBEsol": -1.011, "RPBE": -0.923}, "agreement": "The methods agree on the sign. They span 0.088, or 9% of their mean size.", "sites": [{"height_ang": -0.59, "segregation_energy_eV": {"r2SCAN": -0.976, "PBEsol": -1.011, "RPBE": -0.923}, "r2SCAN": {"without_the_guest": {"neighbours_ang": "2 Ru at 2.499, 1 Al at 2.580, 1 Al at 2.591, 1 Al at 2.643, 2 Al at 2.650, 1 Ru at 2.697, 2 Ru at 2.894, 1 Al at 2.903, 1 Ru at 2.975", "bader_charge_e": -1.26}, "neighbours_ang": "2 Ru at 2.491, 1 Ru at 2.557, 1 Al at 2.709, 1 Al at 2.736, 2 Al at 2.774, 1 Al at 2.879, 1 Ru at 2.905, 1 Al at 2.907, 2 Ru at 3.056, 2 Al at 3.132", "move_off_the_site_ang": 0.23, "bader_charge_e": 0.83, "segregation_on_the_coarser_mesh_eV": -0.982}}, {"height_ang": -1.69, "segregation_energy_eV": {"r2SCAN": 0.419, "PBEsol": 0.322, "RPBE": 0.341}, "r2SCAN": {"without_the_guest": {"neighbours_ang": "2 Al at 2.511, 1 Al at 2.589, 1 Al at 2.594, 2 Al at 2.648, 1 Ru at 2.697, 1 Al at 2.722, 1 Al at 2.814, 2 Ru at 2.894, 1 Ru at 3.060, 2 Ru at 3.076", "bader_charge_e": -2.3}, "neighbours_ang": "1 Ru at 2.568, 1 Al at 2.656, 2 Al at 2.709, 1 Ru at 2.719, 2 Al at 2.760, 1 Al at 2.787, 1 Al at 2.805, 2 Ru at 2.872, 2 Ru at 2.989", "move_off_the_site_ang": 0.27, "bader_charge_e": 0.72, "segregation_on_the_coarser_mesh_eV": 0.416}}, {"height_ang": -3.02, "segregation_energy_eV": {"r2SCAN": 0.496}, "r2SCAN": {"without_the_guest": {"neighbours_ang": "1 Al at 2.486, 2 Al at 2.516, 1 Al at 2.580, 3 Al at 2.590, 1 Al at 2.602, 1 Ru at 2.975, 2 Ru at 2.997, 1 Ru at 3.002, 2 Ru at 3.076", "bader_charge_e": -2.39}, "neighbours_ang": "1 Al at 2.666, 2 Ru at 2.675, 1 Ru at 2.680, 1 Al at 2.694, 2 Al at 2.720, 2 Al at 2.736, 1 Al at 2.771, 1 Al at 2.797, 1 Ru at 3.066, 2 Ru at 3.194", "move_off_the_site_ang": 0.24, "bader_charge_e": 0.71, "segregation_on_the_coarser_mesh_eV": 0.497}}, {"height_ang": -10.35, "segregation_energy_eV": {"r2SCAN": -0.021}, "r2SCAN": {"without_the_guest": {"neighbours_ang": "8 Al at 2.583, 6 Ru at 2.983", "bader_charge_e": -2.12}, "neighbours_ang": "1 Al at 2.733, 1 Al at 2.740, 2 Al at 2.759, 3 Al at 2.768, 1 Al at 2.779, 1 Ru at 2.824, 4 Ru at 2.839, 1 Ru at 2.874", "move_off_the_site_ang": 0.02, "bader_charge_e": 0.8, "segregation_on_the_coarser_mesh_eV": -0.025}}, {"height_ang": -11.57, "role": "the reference", "stands_at_eV": 0.0, "r2SCAN": {"without_the_guest": {"neighbours_ang": "8 Al at 2.583, 6 Ru at 2.983", "bader_charge_e": -2.12}, "neighbours_ang": "2 Al at 2.737, 4 Al at 2.763, 1 Al at 2.773, 1 Al at 2.779, 3 Ru at 2.834, 2 Ru at 2.848, 1 Ru at 2.858", "move_off_the_site_ang": 0.01, "bader_charge_e": 0.8}}], "relaxation_volume_at_the_reference_from_the_cell's_pressure_r2SCAN_ang3": 7.2, "clean_fault_r2SCAN": {"energy_mJ_per_m2": 942, "expansion_along_the_normal_ang": 0.1, "volume_for_each_site_ang3": 13.33}, "perfect_crystal_r2SCAN": {"space_group": "Pm-3m (221)", "unstrained_cell_to_which_the_indices_refer": {"a_ang": 2.983, "b_ang": 2.983, "c_ang": 2.983, "alpha": 90.0, "beta": 90.0, "gamma": 90.0}, "bulk_modulus_at_fixed_shape_and_sites_GPa": 220}, "structures_r2SCAN": {"about": "The atoms are those nearest the guest, in Å from it, with z along the fault's normal.", "cell_ang": [[8.438, 0.0, 0.0], [0.0, 10.334, 0.0], [0.0, -1.344, 24.459]], "at_a_height_of_-0.59_ang": ["Nb 0.000 0.000 0.000", "Ru 2.115 0.637 1.151", "Ru -2.115 0.637 1.151", "Ru 0.000 -1.096 2.309", "Al 0.000 -2.702 -0.196", "Al 0.000 2.720 -0.295", "Al 2.199 -0.784 -1.498", "Al -2.199 -0.784 -1.498", "Al 0.000 1.050 -2.681", "Ru 0.000 -1.541 -2.463", "Al 0.000 1.533 2.470", "Ru 2.112 1.800 -1.278", "Ru -2.112 1.800 -1.278", "Al 2.111 -1.959 1.230", "Al -2.111 -1.959 1.230", "Al 2.087 3.218 1.240", "Al -2.087 3.218 1.240", "Ru 2.127 -3.379 -1.274", "Ru -2.127 -3.379 -1.274", "Al 2.118 -0.272 3.640", "Al -2.118 -0.272 3.640", "Ru 4.219 0.143 -0.175", "Ru 2.104 0.154 -3.841", "Ru -2.104 0.154 -3.841", "Al 0.000 -3.677 2.487", "Ru 0.000 3.605 -2.610", "Ru 0.000 4.121 2.287", "Ru 2.104 2.322 3.582", "Ru -2.104 2.322 3.582"], "at_the_reference": ["Nb 0.000 0.000 0.000", "Al 0.000 2.736 -0.011", "Al 0.000 -2.737 -0.013", "Al -2.253 0.931 1.297", "Al 2.253 0.931 1.297", "Al -2.248 -0.926 -1.318", "Al 2.248 -0.926 -1.318", "Al 0.000 -0.927 2.613", "Al 0.000 0.924 -2.621", "Ru -2.009 -1.633 1.154", "Ru 0.000 1.635 2.315", "Ru 2.009 -1.633 1.154", "Ru -2.012 1.637 -1.174", "Ru 2.012 1.637 -1.174", "Ru 0.000 -1.639 -2.341", "Ru 4.219 -0.001 -0.009", "Ru 0.000 -3.459 2.440", "Ru -2.117 0.007 3.666", "Ru 2.117 0.007 3.666", "Ru -2.116 3.465 1.218", "Ru 2.116 3.465 1.218", "Ru -2.116 -3.462 -1.239", "Ru 2.116 -3.462 -1.239", "Ru 0.000 3.460 -2.460", "Ru -2.118 -0.002 -3.688", "Ru 2.118 -0.002 -3.688"]}, "run_times": ["r²SCAN relaxation of the perfect crystal, in the DFT code (2 atoms): 15 s on 8 vCPUs (AMD EPYC).", "a search of a boundary's structures on the learned potential PET-MAD (40 atoms): 31 s on 16 vCPUs (Intel Xeon).", "r²SCAN relaxation of a fault, with single points of it and of the perfect crystal, in the DFT code (40 atoms): 887 s on 16 vCPUs (AMD EPYC).", "a search of a guest's sites and forms on the learned potential PET-MAD (160 atoms): 43 s on 16 vCPUs (Intel Xeon).", "r²SCAN runs of the wide cell without a guest, in the DFT code, 2 runs (160 atoms): 278 to 281 s each on 16 vCPUs (AMD EPYC, Intel Xeon 6975P-C).", "r²SCAN relaxation and single point of a guest at one site, in the DFT code, 5 runs (160 atoms): 1,037 to 1,914 s each on 16 vCPUs (AMD EPYC, Intel Xeon, Intel Xeon 6975P-C).", "PBEsol search for the perfect crystal's volume, in the DFT code (2 atoms): 6 s on 8 vCPUs (AMD EPYC).", "PBEsol single points on r²SCAN's structures, in the DFT code, 3 runs (160 atoms): 528 to 1,329 s each on 16 vCPUs (Intel Xeon).", "RPBE search for the perfect crystal's volume, in the DFT code (2 atoms): 9 s on 8 vCPUs (AMD EPYC).", "RPBE single points on r²SCAN's structures, in the DFT code, 3 runs (160 atoms): 403 to 1,800 s each on 16 vCPUs (AMD EPYC, Intel Xeon)."]}